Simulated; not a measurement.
{"film": "amorphous Ga–Zn oxide (Ga:Zn = 1:2)", "defect": "a doubly ionised oxygen vacancy", "series": "Oxygen vacancies in whole cells of amorphous In–Ga–Zn oxides, from film to film", "method": "Plane-wave PAW DFT in our DFT code, at the one k-point (¼, ¼, ¼) and at the film's own fixed lattice. r²SCAN found the structures, with the middle of a smooth cutoff at 330 eV in the searches and then at 540 eV. HSE06, DD-PBE0 and HISS are single points at those structures, at 510 eV. DD-PBE0 has 1/ε∞ = 0.302 of exact exchange, by the film's calculated ε∞, and HISS is a double range-separated hybrid. An even number of electrons was relaxed without spin, and then tested for a lower magnetic state in r²SCAN, but not in the hybrids. \"HSE06, relaxed\" has each structure converged again in HSE06. The search alone was at the k-point (½, ½, ½). A site is named by the metals about its O in the perfect film. A vacancy's site is the O's place that is left over when all O are matched to those by the least movement. The vacancy was relaxed at every O, and again with each near O halfway into it. Further starts came from a learned potential, which relaxed nine hard shakes at every O, and annealed the 16 lowest sites for 16 ps at up to 900 K. The neutral vacancy was relaxed at every O and about the lowest ionised forms, with metals drawn together, but had no anneal of its own, which may raise the level. A neutral form counts only if it keeps its electrons, though one that gives them to the conduction band may lie lower. A minimum or a hop wasn't kept if its atoms that move over 0.5 Å (16 or more, for a neutral form) form a chain across the cell, and so join their own images. A glass can relax for good when it's disturbed. So at low or limiting minima the defect was undone and the film relaxed, and any gain of over 0.05 eV was added back there, and at each minimum that is nearer to that film than to the first. That test can miss a gain, so a low site may still owe some of its depth to one. It can also find a gain that a form hadn't taken, which puts that form too high. A vacancy's O was put back in its own place and in other holes, 24 of them for the lowest sites. Hops between those minima were then tried in rounds, the likeliest to carry the flow first, by nudged elastic bands, and each saddle was converged and relaxed down both sides. It gets the lesser of their gains, and lies no lower than either. A converged elastic band also joins its own ends, at its top, and a low one that failed to was run longer, with twice the images. A band can step over a narrow saddle or a gain, or pass through a minimum or a hop that spans the cell, and so may join its ends too low. A minimum's chain across the cell was counted from the first film. But once the search had ended, up to two refused minima of charge +2 were tested further, if they lay over 0.05 eV under the lowest and had no chain as counted from a film that had relaxed for good. Each was kept if it stayed that low after more tests for a gain, and also after allowing for its change against plain vacancies in a cell four times as large. A gain that those tests found was also added back at any kept minimum that is nearer to its film than to every earlier one. The long-range barrier is the top of the lowest way that was found from a site to its own periodic image, over the cell's lowest site, without the zero-point energy. The diffusivity D is that of one defect in equilibrium on the whole periodic network, as the mean of three axes. The search aims at the lowest way in any direction, so D is often that of one channel, which repeats from cell to cell. Rates are from harmonic transition-state theory with quantum modes and no thermal expansion, times Skodje and Truhlar's tunnelling factor for a parabolic barrier. A prefactor is one saddle's rate divided by exp(−barrier/kT), so it includes the zero-point energy, which the barrier leaves out. Every method's rate has r²SCAN's prefactor, in which any other mode within 15 cm⁻¹ of zero counts as 15. The modes are the whole cell's, at the search's settings. A site's share of the time includes its vibrations' free energy, and a rate from the lowest site counts only for that site's share. Only the sites and saddles that matter most were converged at 540 eV, and have their own hybrids and modes. The rest keep the search's energies, moved as those moved on average, though a hybrid can reorder them by a few tenths of an eV. A linear fit of ours, of the hybrids' energies to interatomic distances, then picked any further minima of charge +2 that a hybrid might put under the lowest, and up to three of those were converged too. One was passed over if it lay in another relaxed film, or if its own or a neighbour's undoing showed a gain in r²SCAN, or by that fit one of over half its depth in a hybrid. No value is the fit's. It also picked saddles to converge, where their assumed heights made a hybrid's way across seem too low or too high. A step's free energy is never taken as lower than that of either end. Where unconverged minima more than halved D in that way, the weightiest were converged too. A missed hop would make D too low, and a missed deeper site too high. A real film also has rarer and deeper sites than one cell, and other defects that trap, so fewer defects should move more slowly there. A formation energy has the Fermi level at the same method's conduction edge, with the atoms at rest, counts O from ½O₂ and H from ½H₂, and has Kumagai and Oba's correction for a charge's images, as the mean over the cell's converged structures at that charge. The level is the Fermi level at which the lowest forms that were found at the two charges tie, wherever they lie in the cell. It's counted from that edge, so one in the gap is negative. D is the vacancy's, as the net flow of O that it carries, and not a tracer's. D at the edge is for the Fermi level at the conduction edge, if the ionised vacancy freely becomes the cell's lowest neutral one, which is assumed not to move. That one's hops would raise it, and a lower neutral form would lower it. It leaves out the charge +1, and the change in vibrations between those two. In, Ga and Zn count as bonded to O within 2.65, 2.35 and 2.5 Å, and to H within 2.45, 2.2 and 2.25. A bond to O is broken or made if it passes that by 0.15 Å on both sides.", "film's_making": "The film is modelled by 7 cubic, periodic and stoichiometric cells of 156 atoms, with no surface and no hydrogen of their own. A learned potential cooled each from a melt, at 30 K/ps from 1,900 to 700 K, at no pressure. Most compositions were cooled more slowly, but those like this one then tend to crystallise. 1 more of this film's cells was dropped for beginning to crystallise. r²SCAN relaxed the cells to zero pressure, though a cube keeps a shear stress of about 1 GPa, and aged them: it put a vacancy (neutral, and +2) or a proton at each O, or a hydride beside each metal atom, relaxed, undid that and relaxed again, and kept any form that was over 0.04 eV lower with no O–O or metal–metal bond. A wider search can still find lower ones. A sputtered or ALD film isn't made so, and its structure may differ.", "known_errors": "An ionised vacancy's change fills much of so small a cell, so one cell's figures are rough. In six cells of different compositions, r²SCAN's search went on with more starts at every O, about 65% more hops and a longer anneal at 1,000 K. That found a lower way across in three, by 0.10 to 0.32 eV, and moved the barrier by 0.13 eV (root mean square; 9%) and D at 300 °C by 0.9 of a decade. In 12 cells the lowest site and the two weightiest saddles were converged again in a cell eight times as large, in r²SCAN at the lower cutoff and with no new search. The heights of 19 saddles moved by 0.27 eV (root mean square; 19% of the mean barrier), and by up to 0.8, while 5 didn't converge. None of those cells was of lowered density. A minimum that is nearer to several relaxed films than to the first takes the greatest of their gains, which may be too much. At the search's own sites every method takes r²SCAN's gain, which the lowest has in about a third of the cells. Some of a site's depth in a hybrid may be a gain of the film's that r²SCAN lacks. The remaining tests were of single hops in such films. At the full cutoff and with opposite finite differences, 12 hops' r²SCAN prefactors moved by 0.08 of a decade (root mean square; 20%), but the harmonic approximation itself wasn't tested. At the same structures, 31 r²SCAN barriers differed in VASP by 0.05 eV (root mean square; 6%). Against the RPA at the same structures, 36 barriers of defects with H were on average 12% lower in r²SCAN, and 7 to 8% in HSE06 and DD-PBE0, while HISS's scattered by 12%. For 24 of bare vacancies, the root mean square difference was 5% in HSE06 and DD-PBE0, 10% in r²SCAN and 14% in HISS.", "lab_check": "We found no measured barrier or rate that is known to be this defect's, so these values are unchecked. Models of films' anneals and transistors' drift that were built on like calculations have missed their tests against measurements.", "cell": {"name": "cell 4", "atoms": "Ga24 Zn48 O84", "side_Å": 12.56, "film's_density_g/cm³": 5.14, "defects_per_cm³": "5e+20"}, "search": "623 relaxations and 630 tried hops gave 598 minima and 336 saddles that were kept. Of those, 1 sites and 11 tops were converged at 540 eV and kept, which in r²SCAN at 300 °C have 100% of the defect's time and 80% of the resistance. The main ones are given.", "lowest_sites": [{"site": "O 132 (Ga3Zn)", "film's_change": {"furthest_move": "Zn by 1.67 Å", "move_over_0.5_Å": "5 Zn, 10 O and 2 Ga", "bonds_broken": "3 Ga–O and 4 Zn–O", "bonds_made": "3 Ga–O and 6 Zn–O"}, "share_of_the_defect's_time_in_r²SCAN": {"100 °C": "100%", "400 °C": "100%"}}], "lowest_way_across_in_r²SCAN": {"steps": 22, "sites": "O 147 (Ga2Zn), O 154 (Ga2Zn), O 77 (Ga2Zn2), O 126 (Zn3), O 116 (GaZn3), O 74 (Ga2Zn2), O 148 (Zn4), O 92 (GaZn2), O 139 (Zn4), O 147 (Ga2Zn)"}, "limiting_steps": [{"step": "the film rearranges about the defect", "top": "a saddle", "sites": ["GaZn3", "Ga2Zn"], "O_moves_Å": 1.48, "film's_change": {"furthest_move": "O by 1.48 Å", "move_over_0.5_Å": "1 O and 1 Ga", "bonds_broken": "1 Ga–O and 1 Zn–O", "bonds_made": "1 Ga–O"}, "moving_O's_metals": "Ga at 1.89 Å (4 O), Zn at 2.06 Å (4 O), Zn at 2.17 Å (4 O)", "atoms_within_3.5_Å_of_the_moving_O_xyz": "O 0.00 0.00 0.00; Ga -0.44 0.69 1.71; Zn 0.68 1.27 -1.47; Zn -0.42 -1.93 -0.92; Ga -2.40 0.15 -1.26; O -1.09 0.89 -2.33; Ga 2.69 -0.76 0.75; O 0.79 -0.13 2.81; O 1.76 -2.22 1.07; O 0.56 -1.64 -2.60; O -0.16 2.52 1.89; O -1.26 -2.32 1.90; O -2.05 0.32 2.57; O -3.29 -0.44 0.35; O 1.05 3.08 -0.79; O -2.34 -1.65 -1.75; Zn 2.42 -0.98 -2.33", "imaginary_wavenumber_cm⁻¹": 130, "over_the_lowest_site_eV": {"r²SCAN": 2.05, "HSE06": 2.21, "DD-PBE0": 2.35, "HISS": 2.6, "HSE06, relaxed": 2.22}, "prefactor_from_r²SCAN's_lowest_site_THz": {"100 °C": 7900.0, "200 °C": 5600.0, "300 °C": 4700.0, "400 °C": 4200.0}, "share_of_the_network's_resistance_in_r²SCAN": {"100 °C": "28%", "400 °C": "21%"}}, {"step": "the film rearranges about the defect", "top": "a saddle", "sites": ["Zn4"], "O_moves_Å": 1.44, "film's_change": {"furthest_move": "O by 1.44 Å", "move_over_0.5_Å": "4 O and 1 Zn", "bonds_broken": "1 Ga–O", "bonds_made": "4 Zn–O"}, "moving_O's_metals": "Ga at 1.78 Å (4 O), Ga at 1.80 Å (4 O)", "atoms_within_3.5_Å_of_the_moving_O_xyz": "O 0.00 0.00 0.00; Ga -1.63 0.57 -0.43; Ga 1.78 0.16 -0.19; Ga -0.03 -0.84 -2.35; O 1.64 0.06 -2.10; O -1.85 -0.69 -1.81; O 2.33 -1.48 0.34; O -1.75 2.11 -1.44; O -3.00 0.46 0.76; O 0.11 -1.08 3.01; O 2.86 1.50 0.47; Zn 1.68 -1.82 2.14", "imaginary_wavenumber_cm⁻¹": 141, "over_the_lowest_site_eV": {"r²SCAN": 1.92, "HSE06": 1.95, "DD-PBE0": 1.97, "HISS": 2.02, "HSE06, relaxed": 1.96}, "prefactor_from_r²SCAN's_lowest_site_THz": {"100 °C": 150.0, "200 °C": 160.0, "300 °C": 170.0, "400 °C": 180.0}, "share_of_the_network's_resistance_in_r²SCAN": {"100 °C": "30%", "400 °C": "10%"}}, {"step": "the film rearranges about the defect", "top": "a saddle", "sites": ["Ga2Zn", "GaZn3"], "O_moves_Å": 1.49, "film's_change": {"furthest_move": "O by 1.49 Å", "move_over_0.5_Å": "1 O and 1 Ga", "bonds_broken": "1 Ga–O", "bonds_made": "2 Ga–O"}, "moving_O's_metals": "Ga at 1.89 Å (4 O), Zn at 2.06 Å (4 O), Zn at 2.16 Å (4 O)", "atoms_within_3.5_Å_of_the_moving_O_xyz": "O 0.00 0.00 0.00; Ga -0.45 0.68 1.71; Zn 0.68 1.27 -1.47; Zn -0.42 -1.92 -0.92; Ga -2.40 0.16 -1.28; O -1.08 0.90 -2.34; Ga 2.71 -0.76 0.74; O 0.77 -0.13 2.83; O 1.77 -2.21 1.07; O 0.56 -1.64 -2.61; O -0.17 2.51 1.89; O -1.25 -2.31 1.88; O -2.07 0.31 2.56; O 1.05 3.07 -0.79; O -2.33 -1.64 -1.75; O -3.30 -0.42 0.34; Zn 2.41 -0.98 -2.33", "imaginary_wavenumber_cm⁻¹": 127, "over_the_lowest_site_eV": {"r²SCAN": 2.04, "HSE06": 2.17, "DD-PBE0": 2.29, "HISS": 2.52, "HSE06, relaxed": 2.17}, "prefactor_from_r²SCAN's_lowest_site_THz": {"100 °C": 3500.0, "200 °C": 2700.0, "300 °C": 2300.0, "400 °C": 2100.0}, "share_of_the_network's_resistance_in_r²SCAN": {"100 °C": "21%", "400 °C": "14%"}}, {"step": "the film rearranges about the defect", "top": "a saddle", "sites": ["Ga2Zn"], "O_moves_Å": 1.46, "film's_change": {"furthest_move": "O by 1.46 Å", "move_over_0.5_Å": "2 O and 1 Zn", "bonds_broken": "1 Ga–O", "bonds_made": "2 Zn–O"}, "moving_O's_metals": "Zn at 1.92 Å (4 O), Zn at 1.92 Å (4 O), Zn at 2.34 Å (5 O)", "atoms_within_3.5_Å_of_the_moving_O_xyz": "O 0.00 0.00 0.00; Zn -0.17 -1.68 -0.90; Zn 1.42 1.29 0.19; Zn -1.22 0.06 2.00; Ga -0.10 1.10 -2.48; Zn -1.53 2.26 -0.03; O -2.57 0.73 0.74; O 1.43 1.76 -1.85; O 0.40 2.88 0.79; O -2.06 -1.95 -1.06; O -1.53 1.98 -1.96; Ga -3.09 -0.61 -0.48; Zn 0.73 -2.56 1.80; O 2.45 -1.73 1.30; O 0.01 -1.26 3.12; O 0.31 -3.36 0.07; O 3.33 0.91 -0.04", "imaginary_wavenumber_cm⁻¹": 152, "over_the_lowest_site_eV": {"r²SCAN": 1.85, "HSE06": 1.88, "DD-PBE0": 1.9, "HISS": 2.02, "HSE06, relaxed": 1.89}, "prefactor_from_r²SCAN's_lowest_site_THz": {"100 °C": 4.3, "200 °C": 4.2, "300 °C": 4.1, "400 °C": 4.1}, "share_of_the_network's_resistance_in_r²SCAN": {"100 °C": "3%", "400 °C": "1%"}, "sets_the_barrier_in": ["r²SCAN", "HSE06", "DD-PBE0", "HSE06, relaxed"]}, {"step": "O moves into the vacancy", "top": "a saddle", "sites": ["Ga2Zn", "Ga2Zn"], "O_moves_Å": 1.93, "film's_change": {"furthest_move": "O by 1.93 Å", "move_over_0.5_Å": "4 O and 1 Zn", "bonds_broken": "1 Ga–O and 4 Zn–O", "bonds_made": "1 Ga–O and 3 Zn–O"}, "moving_O's_metals": "Ga at 1.83 Å (4 O), Zn at 1.96 Å (4 O), Zn at 2.05 Å (5 O)", "atoms_within_3.5_Å_of_the_moving_O_xyz": "O 0.00 0.00 0.00; Ga 0.53 1.75 -0.03; Zn -0.83 -0.26 -1.75; Zn 0.47 -1.09 1.68; Ga -1.84 0.51 1.70; O -1.07 2.25 0.91; O 1.75 -2.07 0.05; O -1.49 -1.27 1.97; O -1.61 -2.04 -1.12; O 0.61 2.11 -1.83; Zn 0.14 -2.88 -0.63; O 1.94 2.16 1.06; O -2.56 0.82 -1.55; Zn 3.09 -0.94 -0.90; O 0.84 0.11 3.33; Zn -2.23 -2.53 0.70", "imaginary_wavenumber_cm⁻¹": 95, "over_the_lowest_site_eV": {"r²SCAN": 1.78, "HSE06": 1.84, "DD-PBE0": 1.87, "HISS": 2.05, "HSE06, relaxed": 1.84}, "prefactor_from_r²SCAN's_lowest_site_THz": {"100 °C": 9.2, "200 °C": 8.4, "300 °C": 8.0, "400 °C": 7.7}, "share_of_the_network's_resistance_in_r²SCAN": {"100 °C": "1%", "400 °C": "1%"}, "sets_the_barrier_in": ["HISS"]}], "long-range_barrier_eV": {"r²SCAN": 1.85, "HSE06": 1.88, "DD-PBE0": 1.9, "HISS": 2.05, "HSE06, relaxed": 1.89}, "its_range_across_methods": {"eV": 0.2, "percent_of_their_mean": 10}, "that_barrier_plus_the_lowest_site's_formation_energy_eV": {"r²SCAN": 4.5, "HSE06": 4.84, "DD-PBE0": 5.9, "HISS": 5.89, "HSE06, relaxed": 4.86}, "plainly_relaxed_vacancies_over_the_lowest_site_in_r²SCAN_eV": {"least": 0.42, "median": 1.84}, "level_(+2/0)_between_the_lowest_forms,_from_the_conduction_edge_eV": {"r²SCAN": 0.16, "HSE06": -0.07, "DD-PBE0": -0.55, "HISS": -0.37, "HSE06, relaxed": -0.09}, "diffusivity": {"100 °C": {"log10_of_D_in_cm²/s": {"r²SCAN": -25.3, "HSE06": -26.1, "DD-PBE0": -26.4, "HISS": -27.5, "HSE06, relaxed": -26.2}, "range_in_decades": 2.3, "log10_of_D_at_the_edge": {"r²SCAN": -25.3, "HSE06": -28.1, "DD-PBE0": -41.4, "HISS": -37.4, "HSE06, relaxed": -28.5}}, "200 °C": {"log10_of_D_in_cm²/s": {"r²SCAN": -19.7, "HSE06": -20.5, "DD-PBE0": -20.8, "HISS": -21.7, "HSE06, relaxed": -20.6}, "range_in_decades": 2.0, "log10_of_D_at_the_edge": {"r²SCAN": -19.7, "HSE06": -22.1, "DD-PBE0": -32.6, "HISS": -29.5, "HSE06, relaxed": -22.4}}, "300 °C": {"log10_of_D_in_cm²/s": {"r²SCAN": -16.1, "HSE06": -16.8, "DD-PBE0": -17.2, "HISS": -17.9, "HSE06, relaxed": -16.9}, "range_in_decades": 1.8, "log10_of_D_at_the_edge": {"r²SCAN": -16.1}}, "400 °C": {"log10_of_D_in_cm²/s": {"r²SCAN": -13.7, "HSE06": -14.3, "DD-PBE0": -14.6, "HISS": -15.3, "HSE06, relaxed": -14.3}, "range_in_decades": 1.6, "log10_of_D_at_the_edge": {"r²SCAN": -13.7, "HSE06": -15.4, "DD-PBE0": -22.9, "HISS": -20.8, "HSE06, relaxed": -15.6}}}, "Arrhenius_fit_of_D": {"activation_energy_eV": {"r²SCAN": 1.93, "HSE06": 1.97, "DD-PBE0": 1.97, "HISS": 2.04, "HSE06, relaxed": 1.97}, "log10_of_D0_in_cm²/s": {"r²SCAN": 0.8, "HSE06": 0.5, "DD-PBE0": 0.2, "HISS": 0.0, "HSE06, relaxed": 0.5}}, "notes": ["The defect was undone at 73 minima of charge +2, and the film gained under 0.05 eV at each."], "run_times": ["rough r²SCAN relaxations of a search, in our DFT code (156 atoms): 8 s on one H200.", "rough r²SCAN searches for saddles, from guesses or nudged elastic bands, with their descents, in our DFT code, 630 runs (155 atoms): 79 to 2,992 s each on 4 vCPUs (AMD EPYC, Intel Xeon).", "rough r²SCAN relaxations of a search, in our DFT code, 233 runs (156 atoms): 46 to 1,952 s each on 4 vCPUs (AMD EPYC, Intel Xeon).", "rough r²SCAN nudged elastic bands with twice the images, and their saddles and descents, in our DFT code, 2 runs (155 atoms): 657 to 2,795 s each on 8 vCPUs (AMD EPYC, Intel Xeon).", "rough r²SCAN relaxations of a search, in our DFT code, 25 runs (156 atoms): 59 to 588 s each on 8 vCPUs (AMD EPYC, Intel Xeon).", "r²SCAN relaxation and single point, in our DFT code (155 atoms): 189 s on 8 vCPUs (AMD EPYC).", "single points in HSE06, DD-PBE0, HISS, with the search for lower states, in our DFT code, 7 runs (155 atoms): 545 to 2,296 s each on 16 vCPUs (AMD EPYC, Intel Xeon).", "HSE06 relaxation and single point, in our DFT code (155 atoms): 472 s on 16 vCPUs (AMD EPYC).", "the whole cell's rough r²SCAN force constants, by finite differences, in our DFT code, 9 runs (155 atoms): 4,655 to 13,711 s each on 4 vCPUs (AMD EPYC, Intel Xeon).", "r²SCAN saddle search and single point, in our DFT code, 11 runs (155 atoms): 172 to 914 s each on 8 vCPUs (AMD EPYC, Intel Xeon).", "HSE06 saddle search and single point, in our DFT code, 6 runs (155 atoms): 446 to 1,939 s each on 16 vCPUs (AMD EPYC, Intel Xeon).", "single points in HSE06, DD-PBE0, HISS, with the search for lower states, in our DFT code, 5 runs (155 atoms): 39 to 47 s each on one H100.", "HSE06 saddle search and single point, in our DFT code, 5 runs (155 atoms): 24 to 44 s each on one H100.", "the whole cell's rough r²SCAN force constants, by finite differences, in our DFT code, 3 runs (155 atoms): 129 to 141 s each on one H100.", "the molecule O₂ in each method, in our DFT code (2 atoms): 43 s on one H200."]}